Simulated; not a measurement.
{"material": "amorphous Si₈₈Ti₇Y₅ oxide", "family": "silicate, aluminate and oxynitride glasses", "design": {"Al": 0, "Mg": 0, "Sr": 0, "La": 0, "Y": 5, "Sc": 0, "Ta": 0, "Ti": 7, "nitrogen": 0}, "nominal_atomic_percent": {"Si": 29.58, "Ti": 2.35, "Y": 1.68, "O": 66.39}, "method": "One small cell of this glass, which a learned potential quenched from the melt. r²SCAN in the DFT code relaxed the atoms without spin, in a cell whose volume the potential had set, and HSE06 was run on the result. A gap lies between a cell's highest filled and lowest empty levels at Γ, so tail and defect states count. The formation energy is from the elements' crystals and O₂ and N₂ molecules, with no correction. The quench is many orders of magnitude faster than any real melt's, and the glass has no hydrogen or pores, so a deposited film may be denser or lighter. This composition may crystallise or unmix when it is really melted.", "check_against_measurements": "None of these values has been checked against measurements.", "atoms_in_the_cell": {"O": 53, "Si": 23, "Ti": 2, "Y": 2}, "shows_crystalline_order": false, "formation_energy_ev_per_atom": -2.949, "r2scan_gap_ev": 4.446, "hse06_gap_ev": 5.817, "relaxation": {"converged": true, "steps": 8, "energy_change_ev": -0.121, "largest_force_left_ev_per_angstrom": 0.038}, "structure_from_the_learned_potential": {"cubic_cell_side_angstrom": 10.704, "positions_angstrom": {"O": [[6.034, 0.457, 6.712], [5.351, 2.317, 8.531], [0.172, 10.516, 1.052], [3.838, 3.282, 3.653], [4.895, 2.571, 5.806], [1.081, 8.154, 1.895], [8.402, 4.901, 1.587], [4.56, 3.216, 1.141], [9.915, 1.356, 9.949], [8.131, 0.163, 4.946], [7.098, 8.109, 8.791], [4.481, 8.066, 2.277], [2.912, 9.034, 9.29], [2.292, 9.632, 5.738], [8.372, 0.624, 1.354], [7.386, 6.639, 3.171], [2.665, 1.298, 4.69], [10.423, 9.763, 5.617], [6.17, 4.328, 2.995], [9.289, 4.68, 5.98], [4.856, 5.542, 8.626], [6.127, 1.786, 2.755], [4.151, 10.104, 3.851], [6.14, 1.076, 0.265], [7.924, 2.249, 6.589], [0.921, 0.816, 7.078], [5.841, 6.109, 1.126], [1.598, 10.248, 3.232], [2.418, 3.043, 6.404], [5.154, 10.295, 8.953], [9.172, 7.132, 7.408], [4.962, 7.894, 10.345], [0.994, 7.437, 10.047], [2.419, 6.768, 7.967], [8.402, 10.339, 7.49], [4.209, 5.661, 6.21], [1.473, 2.523, 8.955], [6.821, 3.937, 10.237], [0.275, 5.799, 1.229], [6.324, 9.936, 2.306], [9.93, 3.14, 8.046], [7.121, 6.277, 5.787], [9.099, 9.561, 10.085], [8.451, 8.257, 4.922], [4.665, 7.984, 7.672], [8.92, 6.189, 10.167], [0.742, 8.921, 7.844], [9.772, 9.53, 3.137], [3.387, 0.97, 7.68], [7.718, 4.722, 7.713], [5.89, 8.331, 4.448], [2.958, 6.514, 0.9], [10.269, 3.837, 10.537]], "Si": [[9.184, 9.648, 4.629], [10.603, 2.708, 9.447], [4.48, 7.115, 1.0], [1.755, 8.023, 8.768], [3.987, 6.485, 7.557], [7.165, 7.383, 4.567], [4.988, 0.83, 7.904], [9.502, 0.157, 0.252], [5.24, 9.14, 3.21], [4.516, 8.834, 9.054], [6.994, 5.438, 2.195], [9.63, 5.2, 0.492], [8.448, 5.928, 6.681], [7.628, 0.601, 6.447], [0.948, 9.974, 6.602], [6.773, 0.683, 1.706], [3.457, 2.616, 5.124], [2.688, 10.447, 4.372], [8.782, 3.521, 7.052], [1.342, 6.95, 0.851], [5.133, 3.106, 2.664], [0.473, 9.586, 2.318], [2.054, 1.897, 7.547]], "Ti": [[8.653, 8.753, 8.467], [5.62, 2.719, 10.387]], "Y": [[5.535, 4.154, 6.975], [6.824, 6.134, 9.679]]}}, "structure_relaxed_by_dft": {"cubic_cell_side_angstrom": 10.704, "positions_angstrom": {"O": [[6.025, 0.467, 6.71], [5.341, 2.34, 8.514], [0.171, 10.508, 1.063], [3.793, 3.256, 3.631], [4.882, 2.589, 5.775], [1.062, 8.145, 1.9], [8.383, 4.919, 1.566], [4.579, 3.224, 1.126], [9.913, 1.339, 9.967], [8.127, 0.144, 4.963], [7.143, 8.112, 8.795], [4.507, 8.07, 2.278], [2.912, 9.038, 9.319], [2.293, 9.599, 5.744], [8.375, 0.632, 1.395], [7.356, 6.646, 3.145], [2.662, 1.265, 4.714], [10.412, 9.73, 5.644], [6.139, 4.33, 3.01], [9.324, 4.667, 6.001], [4.893, 5.54, 8.596], [6.098, 1.786, 2.77], [4.165, 10.096, 3.869], [6.149, 1.099, 0.289], [7.926, 2.26, 6.576], [0.919, 0.8, 7.055], [5.818, 6.089, 1.101], [1.606, 10.216, 3.246], [2.404, 3.053, 6.38], [5.141, 10.333, 8.958], [9.172, 7.147, 7.385], [4.991, 7.929, 10.354], [0.957, 7.463, 10.047], [2.449, 6.768, 8.003], [8.391, 10.349, 7.504], [4.216, 5.726, 6.187], [1.466, 2.506, 8.926], [6.834, 3.907, 10.269], [0.262, 5.81, 1.212], [6.342, 9.948, 2.337], [9.896, 3.127, 8.079], [7.15, 6.243, 5.756], [9.072, 9.562, 10.112], [8.463, 8.226, 4.91], [4.678, 7.999, 7.705], [8.936, 6.131, 10.102], [0.764, 8.918, 7.854], [9.768, 9.535, 3.15], [3.379, 0.969, 7.64], [7.714, 4.738, 7.702], [5.898, 8.332, 4.475], [2.958, 6.568, 0.857], [10.293, 3.813, 10.564]], "Si": [[9.184, 9.635, 4.643], [10.613, 2.689, 9.46], [4.483, 7.137, 0.99], [1.768, 8.021, 8.781], [4.008, 6.501, 7.561], [7.168, 7.367, 4.56], [4.976, 0.864, 7.895], [9.493, 0.152, 0.279], [5.258, 9.14, 3.226], [4.51, 8.865, 9.065], [6.97, 5.422, 2.184], [9.633, 5.186, 0.472], [8.483, 5.929, 6.675], [7.619, 0.605, 6.458], [0.954, 9.949, 6.604], [6.773, 0.7, 1.727], [3.44, 2.605, 5.11], [2.693, 10.418, 4.39], [8.78, 3.535, 7.07], [1.33, 6.964, 0.842], [5.1, 3.104, 2.657], [0.468, 9.577, 2.333], [2.04, 1.896, 7.503]], "Ti": [[8.666, 8.773, 8.479], [5.615, 2.722, 10.375]], "Y": [[5.546, 4.205, 6.886], [6.828, 6.095, 9.68]]}}, "run_times": ["a learned potential's quench at 7 K/ps in LAMMPS, 4 melts to a run, 4 runs (399 to 401 atoms): 3,579 to 3,643 s each on 4 vCPUs (AMD EPYC).", "a learned potential's quench of 6 small cells in LAMMPS (80 atoms): 177 s on 4 vCPUs (AMD EPYC).", "r²SCAN relaxation, 6 runs (80 atoms): 39 to 77 s each on 16 vCPUs (AMD EPYC, Intel Xeon).", "r²SCAN single point, 6 runs (80 atoms): 6 to 13 s each on 16 vCPUs (AMD EPYC, Intel Xeon).", "HSE06 single point, 6 runs (80 atoms): 13 to 30 s each on 16 vCPUs (AMD EPYC, Intel Xeon)."]}